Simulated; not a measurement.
{"film": "amorphous In–Ga–Sn oxide (In:Ga:Sn = 4:1:1)", "defect": "an oxygen vacancy", "series": "Oxygen vacancies in amorphous In–Ga–Sn oxide (In:Ga:Sn = 4:1:1), from site to site", "method": "Plane-wave PAW DFT in our DFT code, at the one k-point (¼, ¼, ¼) and at the film's own fixed lattice. r²SCAN found the structures, with the middle of a smooth cutoff at 330 eV in the searches and then at 540 eV. HSE06, DD-PBE0 and HISS are single points at those structures, at 510 eV. DD-PBE0 has 1/ε∞ = 0.254 of exact exchange, by the film's calculated ε∞, and HISS is a double range-separated hybrid. An even number of electrons was relaxed without spin, and then tested for a lower magnetic state in r²SCAN, but in the hybrids only at saddles with a narrow gap. \"HSE06, relaxed\" is no single point, but has each structure converged again in HSE06. At each charge DFT relaxed starting structures about the site, and for a full shell that stayed there a learned potential proposed more. The lowest form at the site was taken, which needn't be the lowest in the cell. Where hops were searched, it then settled, step by step, into any lower minimum that it reaches with its electrons kept, either over less than 0.2 eV or, if that minimum is no hop away, by a way no higher than its lowest hop. Values are for the settled form unless they say otherwise. A vacancy lies at that O site of the perfect film which is left over when all O are matched to those by the least movement, so it can move while trapped electrons stay on some of the same metals. An ionised one often settles at another site, and its main level then includes that move. Annealing, which wasn't done, would let an ionised one find lower sites and the glass close up further about it, and so raise its levels. Where no other start held two electrons, some moved metals or an O by 1 to 3 Å to make room for them, and how fast such a form arises is unknown. A hop moves an O or H by over 1.5 Å to another site, or changes what an H is bonded to. It keeps any trapped electrons at every minimum and saddle on its way, and in r²SCAN has a barrier back of at least 0.15 eV. Its barrier is r²SCAN's highest saddle over the start, with no zero-point energy or correction for images. Where it has several, those within 0.1 eV of that one were tested too, and some lower ones, as where its prefactor is large. Its rate adds the waiting time over any of them that lengthens the wait by a quarter or more in some method. An untested one may still be the slowest. A rate is along that one way, and counts no time in any minimum but the start. A hop's end may fall further. A single hop may be undone, so these aren't the activation energies of diffusion. Climbing-image nudged elastic bands (NEBs) ran towards the likeliest neighbouring minima. A saddle was sought at each hump, and any that converged was relaxed down both sides, until saddles, or NEBs with no hump, joined the two ends, or a few rounds had run. The lowest hops found are given, with each sort of end in turn. Rates are from harmonic transition-state theory with quantum modes and no thermal expansion, times Skodje and Truhlar's tunnelling factor for a parabolic barrier. A prefactor is one saddle's rate divided by exp(−barrier/kT), so it includes the zero-point energy, which the barrier leaves out. Every method's rate has r²SCAN's prefactor, in which any other mode within 15 cm⁻¹ of zero counts as 15. The modes are the whole cell's, at the lower cutoff. Structures and charges are r²SCAN's. A metal counts as bonded to O and to H within 2.65 and 2.45 Å for In, 2.35 and 2.2 Å for Ga and 2.6 and 2.35 Å for Sn. A bond to O is broken or made if it passes that by 0.15 Å on both sides. Coordinates are in Å from the O, the vacant site, the H or the middle of two H.", "film's_making": "The film is modelled by 6 cubic and periodic cells of 155 atoms, with no surface and no hydrogen of their own. They're fully oxidised (In at +3, Ga at +3, Sn at +4), so no cation dopes them, and they have no carriers. A learned potential cooled each from a melt, at 30 K/ps from 1,900 to 700 K, at no pressure. Its cations began mixed at random, and cells so small can't show whether they would separate. r²SCAN relaxed the cells to zero pressure, though a cube keeps a shear stress, mostly of 1 to 2 GPa, and aged them: it put a vacancy (neutral, and +2) or a proton at each O, or a hydride beside each metal atom, relaxed, undid that and relaxed again, and kept forms that were over 0.04 eV lower with no O–O or metal–metal bond. A wider search can still find lower ones. A sputtered or ALD film isn't made so, and its structure may differ.", "known_errors": "A random sample of defects was repeated, across some tens of amorphous oxides of In or Sn with various other cations. At the same structures, 55 r²SCAN barriers differed in VASP by 0.04 eV (root mean square; 5% of their mean). Against the RPA at the same structures, 227 barriers differed by 14% of their mean in r²SCAN, 8% in HSE06, 7% in DD-PBE0 and 18% in HISS (root mean squares). On average r²SCAN's were 7% lower, and HISS's 7% higher. The following tests are of the same methods in amorphous In–Ga–Zn oxides, and not in this film. At 34 sites r²SCAN's search was repeated with twice the effort and another seed. Of their 50 lowest barriers, 37 stayed within 0.05 eV. The rest moved by a median of 24%, and three several-fold, mostly as the defect began in another form. At the full cutoff and with opposite finite differences, 12 hops' r²SCAN prefactors moved by 0.08 of a decade (root mean square; 20%), but the harmonic approximation itself wasn't tested. Converged again in cells eight times as large, in r²SCAN at the lower cutoff, 61 barriers moved by 0.10 eV (root mean square; 12% of their mean), and most where the defect rearranges the film widely. Nine more had saddles whose filled level lay over r²SCAN's conduction edge or within 0.3 eV of it, and at least four of those ionised. Even with their electrons kept at the defect, the nine fell by 25% on average (17% in HSE06 at those structures), and two by over 75%. ", "lab_check": "Nothing that this method gives for defects in this film has been checked against measurements. Against six measured amorphous oxides with Sn or Mg, HSE06's gaps were on average 31% too narrow, and HISS's and DD-PBE0's 12 and 15% off (root mean squares). What follows is of the same method in oxides of In, Ga and Zn alone. We found no measured barrier or rate that is known to be this defect's, so these values are unchecked. Models of films' anneals and transistors' drift that were built on like calculations have missed their tests against measurements.", "cell": {"atoms": "In40 Ga10 Sn10 O95", "side_Å": 12.67, "film's_density_g/cm³": 6.61}, "site": "cell 4, site 88 (In3), an O that was chosen at random, apart from its cell's others", "charges": [{"charge": "+2", "start": {"vacant_O_site_in_the_perfect_film": {"its_metals_(and_how_many_O_each_has)": "In at 2.09 Å (6 O), In at 2.19 Å (5 O), In at 2.20 Å (7 O)", "Bader_charge_e": -1.29, "electron's_potential_energy_over_the_mean_at_O_eV": 0.3}}, "search": "12 relaxations at neighbouring places, 14 NEBs and 14 saddles", "hops": [{"hop": "the vacancy moves", "saddles_on_the_way": 1, "film's_change": {"furthest_move": "O by 2.76 Å", "move_over_0.5_Å": "8 O and 3 In", "bonds_broken": "5 In–O", "bonds_made": "7 In–O and 1 Sn–O"}, "saddle": {"its_unstable_mode_moves_most": "O", "moving_O's_metals": "In at 2.05 Å (6 O), In at 2.22 Å (6 O)", "atoms_within_3.5_Å_of_the_moving_O_xyz": "O 0.00 0.00 0.00; In 0.55 1.91 -0.46; In 1.26 -0.07 1.83; O -2.20 -1.56 0.43; In -2.83 0.49 0.11; O 2.57 -1.02 -0.84; In -1.26 -2.29 -1.25; O 2.41 1.46 0.87; O -1.98 1.90 -1.10; O -0.33 -0.43 3.12; O 1.56 -2.20 1.66; O 0.01 2.89 1.33; In 1.70 -0.28 -2.73; Ga 1.92 -2.60 -0.10; O 2.44 1.57 -1.81; O 0.38 -3.39 -0.68", "imaginary_wavenumber_cm⁻¹": 80}, "end": {"metals_about_the_emptied_site": "In4"}, "end_over_the_start_eV": {"r²SCAN": -0.96, "HSE06": -0.99, "DD-PBE0": -0.99, "HISS": -1.08, "HSE06, relaxed": -0.96}, "barrier_eV": {"r²SCAN": 0.44, "HSE06": 0.56, "DD-PBE0": 0.56, "HISS": 0.68, "HSE06, relaxed": 0.53}, "barrier's_range_across_methods": {"eV": 0.25, "percent_of_their_mean": 44}, "zero-point_change_eV": -0.02, "rates": {"100 °C": {"prefactor_THz": 3.6, "log10_of_the_rate_per_second": {"r²SCAN": 6.7, "HSE06": 5.1, "DD-PBE0": 5.0, "HISS": 3.3, "HSE06, relaxed": 5.4}, "range_in_decades": 3.3}, "250 °C": {"prefactor_THz": 3.3, "log10_of_the_rate_per_second": {"r²SCAN": 8.3, "HSE06": 7.2, "DD-PBE0": 7.1, "HISS": 5.9, "HSE06, relaxed": 7.4}, "range_in_decades": 2.4}, "400 °C": {"prefactor_THz": 3.2, "log10_of_the_rate_per_second": {"r²SCAN": 9.2, "HSE06": 8.3, "DD-PBE0": 8.3, "HISS": 7.4, "HSE06, relaxed": 8.5}, "range_in_decades": 1.8}}}, {"hop": "the vacancy moves", "saddles_on_the_way": 1, "film's_change": {"furthest_move": "O by 1.63 Å", "move_over_0.5_Å": "1 O and 1 In", "bonds_broken": "1 In–O", "bonds_made": "2 In–O"}, "saddle": {"its_unstable_mode_moves_most": "O", "moving_O's_metals": "In at 2.01 Å (5 O), In at 2.10 Å (5 O)", "atoms_within_3.5_Å_of_the_moving_O_xyz": "O 0.00 0.00 0.00; In 1.90 -0.62 -0.19; In -1.10 1.70 -0.57; O -0.96 -2.42 -0.90; In 0.74 1.67 2.07; In -1.21 -1.05 -2.40; O -2.01 1.59 1.37; O -2.48 0.34 -1.48; O 0.24 2.90 0.52; O 2.60 1.29 0.76; In -1.17 -2.73 1.12; O 2.45 -1.21 1.82", "imaginary_wavenumber_cm⁻¹": 136}, "end": {"metals_about_the_emptied_site": "In3Sn"}, "end_over_the_start_eV": {"r²SCAN": 0.36, "HSE06": 0.44, "DD-PBE0": 0.45, "HISS": 0.57, "HSE06, relaxed": 0.43}, "barrier_eV": {"r²SCAN": 0.55, "HSE06": 0.61, "DD-PBE0": 0.62, "HISS": 0.71, "HSE06, relaxed": 0.61}, "barrier's_range_across_methods": {"eV": 0.17, "percent_of_their_mean": 27}, "zero-point_change_eV": -0.03, "rates": {"100 °C": {"prefactor_THz": 16.0, "log10_of_the_rate_per_second": {"r²SCAN": 5.8, "HSE06": 4.9, "DD-PBE0": 4.9, "HISS": 3.5, "HSE06, relaxed": 5.0}, "range_in_decades": 2.2}, "250 °C": {"prefactor_THz": 15.0, "log10_of_the_rate_per_second": {"r²SCAN": 7.9, "HSE06": 7.3, "DD-PBE0": 7.2, "HISS": 6.3, "HSE06, relaxed": 7.3}, "range_in_decades": 1.6}, "400 °C": {"prefactor_THz": 14.0, "log10_of_the_rate_per_second": {"r²SCAN": 9.0, "HSE06": 8.6, "DD-PBE0": 8.5, "HISS": 7.8, "HSE06, relaxed": 8.6}, "range_in_decades": 1.2}}}, {"hop": "the vacancy moves", "saddles_on_the_way": 1, "at_the_highest": "a rearrangement on the way", "film's_change": {"furthest_move": "O by 2.59 Å", "move_over_0.5_Å": "7 O and 2 In", "bonds_broken": "5 In–O and 2 Ga–O", "bonds_made": "5 In–O and 1 Sn–O"}, "saddle": {"its_unstable_mode_moves_most": "O", "moving_O's_metals": "In at 2.09 Å (5 O), In at 2.19 Å (6 O), In at 2.35 Å (6 O)", "atoms_within_3.5_Å_of_the_moving_O_xyz": "O 0.00 0.00 0.00; In 1.37 1.57 -0.16; In -1.83 0.17 -1.18; In 1.23 -1.80 0.88; Ga -0.50 0.96 2.43; O 0.56 -0.62 2.72; O 1.21 1.79 1.96; O -1.60 -1.92 -1.71; O -0.68 -2.62 1.38; O -2.06 2.24 -1.26; O 1.03 2.40 -2.03; O 2.76 -1.73 -0.64; O -0.89 0.28 -3.23; O -1.92 2.24 1.80", "imaginary_wavenumber_cm⁻¹": 51}, "end": {"metals_about_the_emptied_site": "In4"}, "end_over_the_start_eV": {"r²SCAN": 0.16, "HSE06": 0.21, "DD-PBE0": 0.21, "HISS": 0.24, "HSE06, relaxed": 0.23}, "barrier_eV": {"r²SCAN": 0.56, "HSE06": 0.87, "DD-PBE0": 0.88, "HISS": 1.23, "HSE06, relaxed": 0.85}, "barrier's_range_across_methods": {"eV": 0.68, "percent_of_their_mean": 77}, "zero-point_change_eV": -0.08, "rates": {"100 °C": {"prefactor_THz": 48.0, "log10_of_the_rate_per_second": {"r²SCAN": 6.2, "HSE06": 1.9, "DD-PBE0": 1.8, "HISS": -3.0, "HSE06, relaxed": 2.2}, "range_in_decades": 9.2}, "250 °C": {"prefactor_THz": 34.0, "log10_of_the_rate_per_second": {"r²SCAN": 8.2, "HSE06": 5.1, "DD-PBE0": 5.0, "HISS": 1.6, "HSE06, relaxed": 5.4}, "range_in_decades": 6.5}, "400 °C": {"prefactor_THz": 29.0, "log10_of_the_rate_per_second": {"r²SCAN": 9.3, "HSE06": 6.9, "DD-PBE0": 6.9, "HISS": 4.2, "HSE06, relaxed": 7.1}, "range_in_decades": 5.1}}}]}, {"charge": "0", "start": {"vacant_O_site_in_the_perfect_film": {"its_metals_(and_how_many_O_each_has)": "In at 2.09 Å (6 O), In at 2.19 Å (5 O), In at 2.20 Å (7 O)", "Bader_charge_e": -1.29, "electron's_potential_energy_over_the_mean_at_O_eV": 0.3}, "trapped_electrons": {"of_the_highest_filled_level": "In with 3 O has 19% (and gains 0.62 e), In with 5 O has 15% (and gains 0.48 e)", "closest_of_those_metals": "In–In at 2.89 Å, against 3.45 in the perfect film"}}, "search": "13 relaxations at neighbouring places, 11 NEBs and 10 saddles", "ionising": "It can give electrons to the conduction band. In r²SCAN the lowest such way found has its top 0.00 eV over the start. That is only an upper bound, and has no rate, since the band lies well over its true edge at this k-point.", "hops": "None with a converged saddle and its electrons trapped all the way was found within about 3.5 eV, which doesn't show that there is none.", "notes": ["The search went on past any minimum in which its electrons stayed on the same two metals, or in the same lone pair of a Sn, Sb or Ge, and counted that as its own site."]}], "note_on_the_runs": "A run of rough relaxations has up to four, with the time of all and the steps of the longest.", "run_times": ["rough r²SCAN relaxations of a search, in our DFT code, 7 runs (154 atoms): 49 to 2,423 s each on 4 vCPUs (AMD EPYC, Intel Xeon).", "rough r²SCAN bands, with their saddles and descents, in our DFT code, 25 runs (154 atoms): 192 to 3,879 s each on 4 vCPUs (AMD EPYC, Intel Xeon).", "r²SCAN saddle search and single point, in our DFT code, 3 runs (154 atoms): 265 to 398 s each on 8 vCPUs (AMD EPYC, Intel Xeon).", "single points in HSE06, DD-PBE0, HISS, with the search for lower states, in our DFT code, 6 runs (154 atoms): 38 to 54 s each on one H100.", "HSE06 saddle search and single point, in our DFT code, 3 runs (154 atoms): 28 to 49 s each on one H100.", "r²SCAN relaxation and single point, in our DFT code, 4 runs (154 atoms): 196 to 564 s each on 8 vCPUs (AMD EPYC, Intel Xeon).", "HSE06 relaxation and single point, in our DFT code, 3 runs (154 atoms): 21 to 26 s each on one H100.", "the whole cell's rough r²SCAN force constants, by finite differences, in our DFT code, 4 runs (154 atoms): 154 to 230 s each on one H100."]}